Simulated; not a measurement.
{"formula": "HgPdCl6", "space_group": "P-31c", "property": "effective masses", "method": {"name": "r²SCAN+rVV10 without spin–orbit coupling or phonons, as the bare bands' conductivity masses, averaged over each edge's carriers at 300 K", "program": "The DFT code and BoltzTraP2 26.3.1"}, "notes": ["A carrier's mass is the harmonic mean over directions.", "The distance to the next band is the least at one k-point, among the states within 0.1 eV of the edge.", "Spin–orbit coupling on its heavy atoms can change the masses markedly.", "Coordinates of k are in the reciprocal axes of the conventional cell.", "The remaining notes are on the crystal's structure and ground state.", "In our tests on compounds of Rh, Ir, Pd, Pt or Au with oxygen or a halogen, the gap in r²SCAN+rVV10 was typically 30 to 50% narrower than HSE06's, which may itself be too wide."], "caution": "Some of these results are doubtful; see the notes after them.", "values": {"electron_mass_mₑ": 6.6, "electron_masses_by_direction_mₑ": {"in the ab plane": 9.9, "along c": 3.9}, "electron_density_of_states_mass_mₑ": 14, "effective_density_of_conduction_states_at_300_K_per_cm3": 1.3e+21, "conduction_bottom_at": "near k = (0.44, −0.22, 0.34)", "distance_to_the_next_conduction_band_eV": 0.0, "hole_mass_mₑ": 2.2, "hole_masses_by_direction_mₑ": {"in the ab plane": 2.3, "along c": 1.9}, "hole_density_of_states_mass_mₑ": 9.3, "effective_density_of_valence_states_at_300_K_per_cm3": 7.1e+20, "valence_top_at": "near k = (0.23, 0.23, 0.42)", "distance_to_the_next_valence_band_eV": 0.0}, "structure": {"cell": {"a": 6.429, "c": 11.168}, "sites": [["Hg", "2a", 0, 0, 0.25], ["Pd", "2c", "1/3", "2/3", 0.25], ["Cl", "12i", 0.0392, 0.3744, 0.1275]], "relaxed_in": "r²SCAN+rVV10", "starting_structure": "a guess, made by putting other elements into another crystal's structure, and relaxing or resizing it with learned potentials"}, "ground_state": {"method": "r²SCAN+rVV10", "program": "dft", "energy_above_hull_meV_per_atom": 6, "magnetic_order": "none"}, "notes_on_the_results": {"notes": ["HSE06 puts the conduction bottom near k = (0.54, −0.27, 0.42), so the electrons' masses may differ from these.", "HSE06 puts the valence top near k = (0.54, −0.27, 0.42), so the holes' masses may differ from these.", "The gap of these bands, 1.34 eV, is well under HSE06's with spin–orbit coupling, 2.24, so their edges may be other states than the real ones, or have other shapes.", "The remaining notes are on the crystal's structure and ground state.", "The crystal's relaxation began in space group C2/c with 16 atoms in the primitive cell, and ended within 0.03 Å of the higher symmetry of space group P-31c.", "The crystal lies 6 meV per atom above another structure of this formula, one from our own calculations in space group P4_2/m."], "on_the_method": {"known_error": "We have no test on bands as narrow as its electrons', whose masses depend strongly on the functional, and whose real carriers often hop as small polarons."}}, "run_times": {"this_property": ["r²SCAN+rVV10 single point with band energies, 6 runs (16 atoms, 24 k-points): from 19 s (bands at 176 k-points) to 40 s (bands at 320 k-points) on 16 vCPUs (Intel Xeon), summing to 3.0 min.", "r²SCAN+rVV10 single point with band energies (16 atoms, 24 k-points, bands at 2 k-points): 15 s on 4 vCPUs (Intel Xeon).", "BoltzTraP2, band interpolation and Boltzmann transport (16 atoms, 8 bands, 725 irreducible k-points): 25 s on 4 vCPUs (AMD EPYC).", "Together these used 50 vCPU-minutes."]}}